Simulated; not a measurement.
{"series": "Adsorption of HF on β-Si₃N₄(0001), beyond DFT", "what_changes": "how the surface is ended", "about": "These values are gathered from the members' own records, and the series may have further members that aren't given here. A pair of members is compared in the methods that have both. The methods disagree on it if two put it in opposite orders, each by more than any stated margin, and it's otherwise too close to tell if one is within that margin. Signs are counted likewise. A percentage is null where the mean size is within the margin. Agreement between methods doesn't show that they're right.", "quantities": [{"quantity": "adsorption energy, in eV", "methods_and_checks": ["Plane-wave PAW DFT, with one adsorbate in a periodic slab's cell. A learned potential proposed the poses, r²SCAN+rVV10 relaxed the best, and the other functionals took its lowest structure, which they relaxed again on metals and left as it was elsewhere, so another form may be lower in them. Each value is for the lowest structure found in which the adsorbate stays whole, counted from the clean slab and the free adsorbate, and is negative for binding. A member that reacted in every start, or in effect in its lowest structure, is missing. Reactions weren't searched for and no barrier was calculated, so a member with no remark on a lower product may be only metastable too. Members can also differ in their cell, as each one's coverage shows, and unlike surfaces in their slab's thickness and in how fully they're ended. The methods beyond DFT are single points on r²SCAN+rVV10's structures. The RPA takes the whole slab and PBEsol's orbitals, and rSE adds renormalised single excitations. A CCSD(T)-corrected value is RPA+rSE's on the slab, or failing that r²SCAN+rVV10's, plus CCSD(T)'s difference from it on a capped cluster."], "members": [{"member": "β-Si₃N₄(0001) with 6.0 Cl and 6.0 NH per nm²", "note": "0.7 per nm²; hydrogen-bonded; the search also met a lower product of a reaction, at -0.85 eV in r²SCAN+rVV10; in r²SCAN+rVV10 its class is unchecked against measurements; in CCSD(T) its class is unchecked against measurements", "CCSD(T)-corrected": -0.14, "RPA+rSE": -0.17, "RPA": -0.1, "r²SCAN+rVV10": -0.19, "rev-vdW-DF2": -0.16, "RPBE-D3": -0.15, "HSE06-D3": -0.17, "ωB97M-V": -0.16}, {"member": "β-Si₃N₄(0001) with 6.0 F and 6.0 NH per nm²", "note": "0.7 per nm²; hydrogen-bonded; in r²SCAN+rVV10 its class is unchecked against measurements; in CCSD(T) its class is unchecked against measurements", "CCSD(T)-corrected": -0.3, "RPA+rSE": -0.34, "RPA": -0.23, "r²SCAN+rVV10": -0.39, "rev-vdW-DF2": -0.31, "RPBE-D3": -0.28, "HSE06-D3": -0.31, "ωB97M-V": -0.33}, {"member": "β-Si₃N₄(0001) with 6.0 Si–H and 6.0 NH per nm²", "note": "0.7 per nm²; hydrogen-bonded; in r²SCAN+rVV10 its class is unchecked against measurements; in CCSD(T) its class is unchecked against measurements", "CCSD(T)-corrected": -0.36, "RPA+rSE": -0.48, "RPA": -0.29, "r²SCAN+rVV10": -0.52, "rev-vdW-DF2": -0.43, "RPBE-D3": -0.39, "HSE06-D3": -0.43, "ωB97M-V": -0.42}, {"member": "β-Si₃N₄(0001) with 6.0 NH₂ and 6.0 NH per nm²", "note": "0.7 per nm²; hydrogen-bonded; in r²SCAN+rVV10 its class is unchecked against measurements; in CCSD(T) its class is unchecked against measurements", "CCSD(T)-corrected": -0.63, "RPA+rSE": -0.7, "RPA": -0.56, "r²SCAN+rVV10": -0.8, "rev-vdW-DF2": -0.73, "RPBE-D3": -0.76, "HSE06-D3": -0.72, "ωB97M-V": -0.67}, {"member": "β-Si₃N₄(0001) with 6.0 OH and 6.0 NH per nm²", "note": "0.7 per nm²; hydrogen-bonded; counted from a metastable form of the clean slab; in r²SCAN+rVV10 its class is unchecked against measurements; in CCSD(T) its class is unchecked against measurements", "CCSD(T)-corrected": -0.46, "RPA+rSE": -0.5, "RPA": -0.4, "r²SCAN+rVV10": -0.58, "rev-vdW-DF2": -0.52, "RPBE-D3": -0.44, "HSE06-D3": -0.52, "ωB97M-V": -0.5}], "agreement": {"margin": 0.05, "all methods": {"on_each_member's_sign": {"agree": 5, "disagree": 0}, "on_each_pair's_order": {"agree": 9, "disagree": 0, "too_close_to_tell": 1}}, "RPA+rSE against CCSD(T)-corrected": {"on_each_member's_sign": {"agree": 5, "disagree": 0}, "on_each_pair's_order": {"agree": 9, "disagree": 0, "too_close_to_tell": 1}, "mean_difference": -0.06, "mean_absolute_difference_as_percent_of_the_mean_size": 15.9, "mean_absolute_difference_in_changes_between_members_as_percent_of_their_mean_size": 18.4}, "RPA against CCSD(T)-corrected": {"on_each_member's_sign": {"agree": 5, "disagree": 0}, "on_each_pair's_order": {"agree": 10, "disagree": 0}, "mean_difference": 0.062, "mean_absolute_difference_as_percent_of_the_mean_size": 16.4, "mean_absolute_difference_in_changes_between_members_as_percent_of_their_mean_size": 6.1}, "r²SCAN+rVV10 against CCSD(T)-corrected": {"on_each_member's_sign": {"agree": 5, "disagree": 0}, "on_each_pair's_order": {"agree": 10, "disagree": 0}, "mean_difference": -0.118, "mean_absolute_difference_as_percent_of_the_mean_size": 31.2, "mean_absolute_difference_in_changes_between_members_as_percent_of_their_mean_size": 27.2}, "rev-vdW-DF2 against CCSD(T)-corrected": {"on_each_member's_sign": {"agree": 5, "disagree": 0}, "on_each_pair's_order": {"agree": 10, "disagree": 0}, "mean_difference": -0.052, "mean_absolute_difference_as_percent_of_the_mean_size": 13.8, "mean_absolute_difference_in_changes_between_members_as_percent_of_their_mean_size": 20.2}, "RPBE-D3 against CCSD(T)-corrected": {"on_each_member's_sign": {"agree": 5, "disagree": 0}, "on_each_pair's_order": {"agree": 9, "disagree": 0, "too_close_to_tell": 1}, "mean_difference": -0.026, "mean_absolute_difference_as_percent_of_the_mean_size": 11.1, "mean_absolute_difference_in_changes_between_members_as_percent_of_their_mean_size": 30.7}, "HSE06-D3 against CCSD(T)-corrected": {"on_each_member's_sign": {"agree": 5, "disagree": 0}, "on_each_pair's_order": {"agree": 10, "disagree": 0}, "mean_difference": -0.052, "mean_absolute_difference_as_percent_of_the_mean_size": 13.8, "mean_absolute_difference_in_changes_between_members_as_percent_of_their_mean_size": 17.5}, "ωB97M-V against CCSD(T)-corrected": {"on_each_member's_sign": {"agree": 5, "disagree": 0}, "on_each_pair's_order": {"agree": 10, "disagree": 0}, "mean_difference": -0.038, "mean_absolute_difference_as_percent_of_the_mean_size": 10.1, "mean_absolute_difference_in_changes_between_members_as_percent_of_their_mean_size": 7.9}}}]}